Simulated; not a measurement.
{"subject": "Diffusion of the Ru interstitial along the coincidence interface of RuAl(110) with Ti-terminated TiN(111)", "series": ["Interstitials diffusing along the coincidence interface of RuAl(110) with Ti-terminated TiN(111), in which the moving element changes", "Diffusion of the Ru interstitial along interfaces of RuAl (CsCl type), in which the liner or cap changes"], "method": "Plane-wave PAW r²SCAN, at a cutoff of 510 eV, with no spin–orbit coupling, zero-point energy, tunnelling or entropy. The periodic cell has 303 sites and one defect, 8.9 Å from its images. Its size is fixed, as are the atoms at its second interface, 12.9 Å away through the RuAl and 9.5 Å on the other side. The perfect crystal's cell has 128 sites, and meshes that are about as dense. A learned potential proposed the defect's forms and the hops between them, some of several atoms at once, from 4.5 Å into the RuAl, where heights are negative, to 1.0 Å beyond the interface. An optimiser of ours then relaxed on r²SCAN's forces the forms that might be lowest, and the forms and saddles of the lowest routes, aiming at 0.03 eV/Å, on 3 k-points and with a Gaussian smearing of 0.25 eV. Those runs had no spin. For some lesser hop it found only a path that stays under the route's top, and no saddle. Hops in which atoms pass from site to site in a ring round the cell, or that take an antisite about half its width from the rest of the defect, were left out. Each relaxed hop was traced from end to end, in steps that move no atom by more than about 1 Å, so a short one may have no points but its ends and its top. No frequencies were calculated. Each energy is a single point on 17 k-points, with a search for lower electronic states, extrapolated from a smearing of 0.15 eV. There the program solves a few k-points and interpolates to the rest, and the search's trials take a coarser mesh. The other methods are such single points on r²SCAN's deciding structures, on 17 k-points, scaled to their own volume of RuAl: PBEsol (480 eV, lengths × 0.9975) and RPBE (480 eV, lengths × 1.0131). Lengths, charges and moments are r²SCAN's. A route is a chain of hops that carries the defect on without end, at least partly along the named direction, and its migration barrier is its highest point over that defect's lowest form. Forms with Ru on the other element's site, beside an extra atom of that, were sought too, and a barrier counts from one if it's lowest. Hops to them weren't sought systematically, though any that turned up count, and that atom wasn't followed away. The clean interface has the crystal's composition, and a strongly bound defect may mean that a real one doesn't. Each migration barrier counts from the lowest state in its own cell, so where the interface binds the mover it can have a higher one than the crystal and still carry more.", "known_errors": "In random cases without a gap, a second search, twice as hard and on another potential, changed the easiest direction's value by 0.03 eV on average (2% of the mean value), and by over 0.1 eV in 4 of 32, and the other direction's by 0.02 eV on average (1% of the mean value), and by over 0.1 eV in 3 of 32. In tests, mostly of metals' grain boundaries, a new search in a cell of about twice the area changed the easiest direction's value by 0.15 eV on average (8% of the mean value), and by over 0.1 eV in 7 of 12, and the other direction's by 0.13 eV on average (6% of the mean value), and by over 0.1 eV in 3 of 11. One ordered boundary or interface at 0 K isn't a real one, which is more disordered and has many routes.", "lab_check": "This sort missed its lab check, of activation energies along wires' interfaces. Differences between liners or caps were off by 0.39 eV, or 128% of their measured size. Real liners and caps are often amorphous, and ours are crystals.", "clean_interface": {"method": "r²SCAN", "surface_cells_of_wire_and_partner": [13, 21], "angle_between_their_shortest_lattice_vectors_deg": 11.3, "wire_strain_percent": 0, "partner_principal_strains_percent": [1.7, -1.2], "wire_thickness_A": 12.9, "partner_thickness_A": 9.5, "wire_atoms_in_a_full_layer": 26, "wire_atoms_added_at_the_interface": 0, "wires_outer_layers": [{"atoms": 26, "spacing_from_the_partners_first_layer_A": 2.29}], "pairs_across_the_interface": {"Al-N": {"shortest_A": 3.57}, "Al-Ti": {"shortest_A": 2.63, "within_3.37_A": {"pairs_per_nm2": 20.8, "mean_A": 2.97}}, "Ru-N": {"shortest_A": 3.34}, "Ru-Ti": {"shortest_A": 2.37, "within_3.67_A": {"pairs_per_nm2": 28.1, "mean_A": 2.94}}}, "work_of_separation_J_m2": 4.7, "work_of_parting_one_layer_within_the_wire_J_m2": 4.18, "found_by": "learned potentials' searches over translations and the number of the wire's formula units, with the lowest forms relaxed in r²SCAN. The orientation and termination were chosen, and the interface was kept sharp."}, "in_the_perfect_crystal": [{"defect": "the Ru interstitial", "searched": {"PET-MAD": {"starts": 88, "forms": 2, "paths": 24}, "r²SCAN": {"forms": 2, "paths": 1}}, "forms": [{"form": "A", "atoms_between_sites": ["Ru", "Ru"], "Ru_atom_farthest_off_a_site": {"neighbours_A": {"Ru": [2.31, 2.36], "Al": [2.44, 2.44, 2.44, 2.44]}, "next_atom_beyond_those_A": 3.05, "Voronoi_volume_A3": 13.1, "from_the_nearest_Ru_site_A": 1.17, "Bader_charge_e": -1.37}, "host_atoms_well_off_their_sites": 2, "over_the_lowest_form_eV": {"r²SCAN": 0.0}}], "main_hops": [{"hop": 1, "between_forms": ["A", "A"], "atoms_that_move_A": [["Ru", 1.3], ["Ru", 1.3], ["Ru", 1.16], ["Ru", 1.16], ["Ru", 1.06]], "Ru_at_the_top": {"neighbours_A": {"Ru": [2.34, 2.34], "Al": [2.43, 2.43, 2.43, 2.43]}, "next_atom_beyond_those_A": 3.25, "Voronoi_volume_A3": 13.2, "Bader_charge_e": -1.4}, "top_over_its_two_ends_eV": {"r²SCAN": [0.07, 0.07]}, "top_over_the_lowest_form_eV": {"r²SCAN": 0.07}}], "lowest_route_in_any_direction": {"hops_in_a_repeat": 1, "repeat_A": 5.97, "highest_hop": 1, "migration_barrier_eV": {"r²SCAN": 0.07, "PBEsol": 0.07, "RPBE": 0.06}}}], "at_the_interface": [{"defect": "the Ru interstitial", "searched": {"PET-MAD": {"starts": 396, "forms": 54, "paths": 964}, "r²SCAN": {"forms": 17, "paths": 14, "further_tops_looked_at": 17}}, "forms": [{"form": "A", "atoms_between_sites": ["Ru", "Ru"], "Ru_atom_farthest_off_a_site": {"height_A": -1.02, "neighbours_A": {"Ru": [2.3, 2.36], "Al": [2.36, 2.38, 2.49], "Ti": [2.6, 2.78]}, "next_atom_beyond_those_A": 3.17, "Voronoi_volume_A3": 13.2, "from_the_nearest_Ru_site_A": 1.27, "Bader_charge_e": -1.9}, "host_atoms_well_off_their_sites": 2, "over_the_lowest_form_eV": {"r²SCAN": 0.0}}, {"form": "B", "atoms_between_sites": ["Ru", "Ru", "Ru"], "Ru_atom_farthest_off_a_site": {"height_A": -1.02, "neighbours_A": {"Ru": [2.33, 2.33], "Al": [2.35, 2.36, 2.48], "Ti": [2.68, 2.68]}, "next_atom_beyond_those_A": 3.28, "Voronoi_volume_A3": 13.2, "from_the_nearest_Ru_site_A": 1.55}, "host_atoms_well_off_their_sites": 1, "over_the_lowest_form_eV": {"r²SCAN": 0.02}}, {"form": "C", "atoms_between_sites": ["Ru", "Ti"], "Ru_atom_farthest_off_a_site": {"height_A": 0.49, "neighbours_A": {"N": [2.04], "Ti": [2.1]}, "next_atom_beyond_those_A": 2.32, "Voronoi_volume_A3": 11.9, "from_the_nearest_Ru_site_A": 2.6}, "host_atoms_well_off_their_sites": 1, "over_the_lowest_form_eV": {"r²SCAN": 0.04}}, {"form": "D", "atoms_between_sites": ["Ru", "Ru"], "Ru_atom_farthest_off_a_site": {"height_A": -0.69, "neighbours_A": {"Al": [2.29, 2.31], "Ru": [2.3], "Ti": [2.45, 2.52]}, "next_atom_beyond_those_A": 2.85, "Voronoi_volume_A3": 13.5, "from_the_nearest_Ru_site_A": 1.28, "Bader_charge_e": -1.8}, "host_atoms_well_off_their_sites": 2, "over_the_lowest_form_eV": {"r²SCAN": 0.2}}, {"form": "E", "atoms_between_sites": ["Ru", "Ru"], "Ru_atom_farthest_off_a_site": {"height_A": -0.67, "neighbours_A": {"Al": [2.29, 2.3], "Ru": [2.3, 2.8], "Ti": [2.39, 2.55]}, "next_atom_beyond_those_A": 3.0, "Voronoi_volume_A3": 13.5, "from_the_nearest_Ru_site_A": 1.27, "Bader_charge_e": -1.88}, "host_atoms_well_off_their_sites": 2, "over_the_lowest_form_eV": {"r²SCAN": 0.24}}, {"form": "F", "atoms_between_sites": ["Ru", "Ru"], "Ru_atom_farthest_off_a_site": {"height_A": -0.63, "neighbours_A": {"Al": [2.22, 2.34], "Ru": [2.31, 2.79, 2.81], "Ti": [2.33, 2.56]}, "next_atom_beyond_those_A": 3.11, "Voronoi_volume_A3": 13.3, "from_the_nearest_Ru_site_A": 1.47}, "host_atoms_well_off_their_sites": 2, "over_the_lowest_form_eV": {"r²SCAN": 0.31}}, {"form": "G", "atoms_between_sites": ["Ru", "Ru"], "Ru_atom_farthest_off_a_site": {"height_A": -0.65, "neighbours_A": {"Al": [2.29, 2.3], "Ru": [2.29, 2.73], "Ti": [2.41, 2.59, 2.63]}, "next_atom_beyond_those_A": 2.88, "Voronoi_volume_A3": 12.8, "from_the_nearest_Ru_site_A": 1.25, "Bader_charge_e": -1.93}, "host_atoms_well_off_their_sites": 2, "over_the_lowest_form_eV": {"r²SCAN": 0.34}}, {"form": "H", "atoms_between_sites": ["Ru", "Ru"], "Ru_atom_farthest_off_a_site": {"height_A": -0.56, "neighbours_A": {"Al": [2.22, 2.33], "Ti": [2.28, 2.5], "Ru": [2.33]}, "next_atom_beyond_those_A": 2.79, "Voronoi_volume_A3": 13.1, "from_the_nearest_Ru_site_A": 1.6, "Bader_charge_e": -1.86}, "host_atoms_well_off_their_sites": 1, "over_the_lowest_form_eV": {"r²SCAN": 0.35}}, {"form": "I", "atoms_between_sites": ["Ru", "Ru"], "Ru_atom_farthest_off_a_site": {"height_A": -0.73, "neighbours_A": {"Al": [2.25, 2.32], "Ti": [2.26], "Ru": [2.28]}, "next_atom_beyond_those_A": 2.78, "Voronoi_volume_A3": 13.5, "from_the_nearest_Ru_site_A": 1.43, "Bader_charge_e": -1.77}, "host_atoms_well_off_their_sites": 2, "over_the_lowest_form_eV": {"r²SCAN": 0.48}}, {"form": "J", "atoms_between_sites": ["Ru", "Ru"], "Ru_atom_farthest_off_a_site": {"height_A": -0.49, "neighbours_A": {"Al": [2.25, 2.31], "Ti": [2.25, 2.49, 2.66], "Ru": [2.34, 2.69, 2.8]}, "next_atom_beyond_those_A": 3.11, "Voronoi_volume_A3": 12.4, "from_the_nearest_Ru_site_A": 1.64, "Bader_charge_e": -1.91}, "host_atoms_well_off_their_sites": 1, "over_the_lowest_form_eV": {"r²SCAN": 0.51}}, {"form": "K", "atoms_between_sites": ["Al", "Ru", "Ru", "Ru"], "Ru_atom_farthest_off_a_site": {"height_A": -0.86, "neighbours_A": {"Al": [2.31, 2.8, 2.8, 2.81], "Ru": [2.31, 2.56, 2.8], "Ti": [2.44, 2.69]}, "next_atom_beyond_those_A": 2.94, "Voronoi_volume_A3": 13.6, "from_the_nearest_Ru_site_A": 1.31, "Bader_charge_e": -1.48}, "host_atoms_well_off_their_sites": 4, "over_the_lowest_form_eV": {"r²SCAN": 0.75}}, {"form": "L", "atoms_between_sites": ["Al", "Al", "Ru", "Ru"], "Ru_atom_farthest_off_a_site": {"height_A": -1.61, "neighbours_A": {"Ru": [2.29, 2.44, 2.74], "Al": [2.33, 2.34, 2.6, 2.78, 2.84], "Ti": [2.69]}, "next_atom_beyond_those_A": 3.09, "Voronoi_volume_A3": 12.8, "from_the_nearest_Ru_site_A": 1.18}, "host_atoms_well_off_their_sites": 2, "over_the_lowest_form_eV": {"r²SCAN": 0.75}}, {"form": "M", "atoms_between_sites": ["Al", "Ru"], "Ru_atom_farthest_off_a_site": {"height_A": -0.14, "neighbours_A": {"Ti": [2.21, 2.36, 2.6], "Al": [2.24, 2.38], "N": [2.39], "Ru": [2.46, 2.72]}, "next_atom_beyond_those_A": 3.02, "Voronoi_volume_A3": 12.2, "from_the_nearest_Ru_site_A": 2.39, "Bader_charge_e": -1.65}, "host_atoms_well_off_their_sites": 1, "over_the_lowest_form_eV": {"r²SCAN": 0.88}}], "main_hops": [{"hop": 1, "between_forms": ["D", "J"], "atoms_that_move_A": [["Ru", 2.48], ["Ru", 1.78], ["Ru", 1.54], ["Al", 1.06]], "Ru_at_the_top": {"height_A": -0.46, "neighbours_A": {"Ti": [2.16], "Al": [2.16]}, "next_atom_beyond_those_A": 2.39, "Voronoi_volume_A3": 12.9, "Bader_charge_e": -1.8}, "top_over_its_two_ends_eV": {"r²SCAN": [0.79, 0.48]}, "top_over_the_lowest_form_eV": {"r²SCAN": 0.99}}, {"hop": 2, "between_forms": ["L", "B"], "atoms_that_move_A": [["Ru", 1.83], ["Ru", 1.31], ["Ru", 1.09], ["Al", 0.87]], "Ru_at_the_top": {"height_A": -1.51, "neighbours_A": {"Ru": [2.28, 2.5, 2.71, 2.91], "Al": [2.31, 2.31, 2.49, 2.93, 2.97], "Ti": [2.69]}, "next_atom_beyond_those_A": 3.42, "Voronoi_volume_A3": 12.8}, "top_over_its_two_ends_eV": {"r²SCAN": [0.28, 1.01]}, "top_over_the_lowest_form_eV": {"r²SCAN": 1.03}}, {"hop": 3, "between_forms": ["I", "M"], "atoms_that_move_A": [["Ru", 1.16], ["Al", 1.05]], "Ru_at_the_top": {"height_A": 0.1, "neighbours_A": {"N": [2.21], "Ti": [2.23, 2.25, 2.52], "Al": [2.26, 2.47], "Ru": [2.6, 2.66]}, "next_atom_beyond_those_A": 3.25, "Voronoi_volume_A3": 12.1, "Bader_charge_e": -1.5}, "top_over_its_two_ends_eV": {"r²SCAN": [0.58, 0.18]}, "top_over_the_lowest_form_eV": {"r²SCAN": 1.06}}, {"hop": 4, "between_forms": ["K", "H"], "atoms_that_move_A": [["Ru", 1.61], ["Ru", 1.09], ["Ru", 0.96], ["Al", 0.93], ["Al", 0.88]], "Ru_at_the_top": {"height_A": -1.28, "neighbours_A": {"Al": [2.28, 2.53, 2.55], "Ru": [2.31, 2.49, 2.7, 2.84], "Ti": [2.61]}, "next_atom_beyond_those_A": 3.08, "Voronoi_volume_A3": 13.7, "Bader_charge_e": -1.44}, "top_over_its_two_ends_eV": {"r²SCAN": [0.35, 0.75]}, "top_over_the_lowest_form_eV": {"r²SCAN": 1.1}}], "lowest_route_along_[001]": {"hops_in_a_repeat": 13, "repeat_A": {"[001]": 8.95, "[1-10]": 29.53}, "highest_hop": 4, "migration_barrier_eV": {"r²SCAN": 1.1, "PBEsol": 1.07, "RPBE": 1.07}}, "lowest_route_along_[1-10]": {"hops_in_a_repeat": 13, "repeat_A": {"[001]": 8.95, "[1-10]": 29.53}, "highest_hop": 4, "migration_barrier_eV": {"r²SCAN": 1.1, "PBEsol": 1.07, "RPBE": 1.07}}}], "result": {"in the perfect crystal": {"migration_barrier_eV": {"r²SCAN": 0.07, "PBEsol": 0.07, "RPBE": 0.06}}, "along [001]": {"migration_barrier_eV": {"r²SCAN": 1.1, "PBEsol": 1.07, "RPBE": 1.07}}, "along [1-10]": {"migration_barrier_eV": {"r²SCAN": 1.1, "PBEsol": 1.07, "RPBE": 1.07}}, "segregation_energy_eV_negative_if_bound": {"r²SCAN": -1.55, "PBEsol": -2.03, "RPBE": -1.76}, "easiest_top_over_the_lowest_state_in_the_perfect_crystal_eV": {"r²SCAN": -0.46, "PBEsol": -0.96, "RPBE": -0.69}, "easiest_direction_less_the_perfect_crystal_eV": {"r²SCAN": 1.02, "PBEsol": 1.0, "RPBE": 1.01}, "agreement": "The methods agree on the sign. In r²SCAN, PBEsol and RPBE the migration barrier is higher along the interface. They span 0.02 eV, or 2% of the largest.", "with_the_segregation_energy_counted": {"about": "That difference plus the segregation energy is the change in the activation energy of the flux that this defect carries, while it's dilute and in equilibrium with the perfect crystal. A strongly bound one soon fills its sites, and then gains less. Another defect may carry more.", "easiest_direction_less_the_perfect_crystal_eV": {"r²SCAN": -0.53, "PBEsol": -1.03, "RPBE": -0.75}, "agreement": "The methods agree on the sign. In r²SCAN, PBEsol and RPBE that flux has a lower activation energy along the interface. They span 0.50 eV, or 49% of the largest."}, "log10_rates": {"about": "The common logarithm of (kT/h) exp(−E/kT), per second, with that migration barrier as E. The prefactor is assumed, and entropies and correlation are left out, so it may be off by a few powers of ten. It's for a defect that is already there.", "at_100_C": {"easiest direction": {"r²SCAN": -2.0, "PBEsol": -1.6, "RPBE": -1.6, "spread": 0.4}, "perfect crystal": {"r²SCAN": 11.9, "PBEsol": 11.9, "RPBE": 12.1, "spread": 0.2}}, "at_400_C": {"easiest direction": {"r²SCAN": 4.9, "PBEsol": 5.1, "RPBE": 5.1, "spread": 0.2}, "perfect crystal": {"r²SCAN": 12.6, "PBEsol": 12.6, "RPBE": 12.7, "spread": 0.1}}}}, "structures": {"of": "the Ru interstitial, at the interface, relaxed in r²SCAN", "cell_A": [[-2.9827, 8.4365, 0.0], [-17.8964, -4.2182, 0.0], [0.049, 0.2962, 22.4024]], "interface_at_z_A": 11.2, "symbols": "Al Al Al Al Al Al Al Al Al Al Al Al Al N N N N N N N N N N N N N N N N N N N N N Ti Ti Ti Ti Ti Ti Ti Ti Ti Ti Ti Ti Ti Ti Ti Ti Ti Ti Ti Ti Ti Ru Ru Ru Ru Ru Ru Ru Ru Ru Ru Ru Ru Ru Al Al Al Al Al Al Al Al Al Al Al Al Al Al Al Al Al Al Al Al Al Al Al Al Al Al Al Al Al Al Al Al Al Al Al Al Al Al Al Al Al Al Al Al Al Al Al Al Al Al Al Al Al Al Al Al Al Al Al Al Al Al Al Al Al Ti Ti Ti Ti Ti Ti Ti Ti Ti Ti Ti Ti Ti Ti Ti Ti Ti Ti Ti Ti Ti N N N N N N N N N N N N N N N N N N N N N Ti Ti Ti Ti Ti Ti Ti Ti Ti Ti Ti Ti Ti Ti Ti Ti Ti Ti Ti Ti Ti N N N N N N N N N N N N N N N N N N N N N Ti Ti Ti Ti Ti Ti Ti Ti Ti Ti Ti Ti Ti Ti Ti Ti Ti Ti Ti Ti Ti Ru Ru Ru Ru Ru Ru Ru Ru Ru Ru Ru Ru Ru Ru Ru Ru Ru Ru Ru Ru Ru Ru Ru Ru Ru Ru Ru Ru Ru Ru Ru Ru Ru Ru Ru Ru Ru Ru Ru Ru Ru Ru Ru Ru Ru Ru Ru Ru Ru Ru Ru Ru Ru Ru Ru Ru Ru Ru Ru Ru Ru Ru Ru Ru Ru Ru", "lowest_form_A": [[4.03, -1.59, 21.94], [6.95, -5.81, 21.9], [7.13, -1.67, 21.92], [10.02, -5.96, 21.93], [10.15, -1.69, 21.92], [10.09, 2.45, 22.09], [13.08, -1.67, 21.99], [12.99, 2.6, 22.22], [15.88, -1.57, 22.02], [15.89, 2.76, 22.1], [18.79, -1.5, 21.97], [0.96, -1.46, 21.97], [3.88, -5.7, 21.92], [9.23, -0.11, 18.36], [12.22, -0.7, 18.42], [15.25, -1.31, 18.45], [4.32, -1.76, 18.39], [7.28, -2.34, 18.38], [10.26, -2.91, 18.4], [13.26, -3.51, 18.44], [16.29, -4.15, 18.46], [17.26, 0.86, 18.39], [2.36, -3.97, 18.36], [5.34, -4.56, 18.34], [8.31, -5.13, 18.35], [11.27, -5.74, 18.42], [11.25, 2.1, 18.47], [14.26, 1.48, 18.45], [18.28, -1.94, 18.45], [3.39, -6.77, 18.4], [6.34, -7.37, 18.36], [6.27, 0.48, 18.34], [16.31, 3.66, 18.43], [1.38, -1.17, 18.41], [7.88, 1.0, 19.54], [10.84, 0.4, 19.61], [13.87, -0.18, 19.61], [3.0, -0.6, 19.55], [5.92, -1.18, 19.51], [8.88, -1.78, 19.5], [11.91, -2.39, 19.59], [14.98, -3.02, 19.61], [15.96, 1.95, 19.55], [18.94, 1.32, 19.56], [4.02, -3.47, 19.6], [6.99, -4.0, 19.59], [9.95, -4.54, 19.56], [12.9, -5.14, 19.56], [12.93, 2.61, 19.59], [16.93, -0.79, 19.58], [20.0, -1.41, 19.52], [5.09, -6.22, 19.53], [7.98, -6.8, 19.52], [18.03, -3.61, 19.62], [17.98, 4.23, 19.57], [2.46, -3.58, 21.7], [2.43, 0.59, 21.65], [5.5, -3.69, 21.69], [5.54, 0.42, 21.64], [8.54, -3.8, 21.67], [8.69, 0.41, 21.73], [11.52, -3.85, 21.67], [11.71, 0.44, 21.82], [14.39, -3.86, 21.79], [14.58, 0.6, 21.77], [17.24, -3.67, 21.85], [17.43, 0.62, 21.72], [20.23, -3.58, 21.75], [3.96, 0.22, 1.48], [6.97, -4.03, 1.48], [6.99, 0.17, 1.5], [9.98, -4.06, 1.5], [10.0, 0.16, 1.6], [12.92, -4.04, 1.6], [12.98, 0.19, 1.67], [15.87, -3.99, 1.68], [15.91, 0.24, 1.62], [18.84, -3.95, 1.62], [18.85, 0.27, 1.54], [3.93, -8.16, 1.53], [3.94, -3.97, 1.5], [6.96, -6.12, 3.63], [6.97, -1.9, 3.64], [9.95, -6.12, 3.68], [9.94, -1.9, 3.67], [9.93, 2.32, 3.79], [12.91, -1.9, 3.71], [12.92, 2.33, 3.85], [15.92, -1.88, 3.72], [15.92, 2.34, 3.82], [18.9, -1.87, 3.69], [0.99, -1.87, 3.72], [3.97, -6.1, 3.65], [3.97, -1.88, 3.65], [6.95, -3.99, 5.65], [6.95, 0.23, 5.75], [9.94, -3.98, 5.71], [9.92, 0.26, 5.83], [12.92, -3.98, 5.83], [12.92, 0.25, 5.88], [15.9, -3.99, 5.89], [15.91, 0.23, 5.87], [18.91, -4.01, 5.85], [18.9, 0.21, 5.78], [1.01, 0.2, 5.77], [3.97, -4.01, 5.68], [3.98, 0.22, 5.72], [6.89, -1.86, 7.83], [9.92, -6.08, 7.89], [9.86, -1.83, 7.88], [9.9, 2.38, 7.99], [12.86, -1.86, 7.74], [12.91, 2.38, 8.0], [15.94, -1.87, 7.71], [15.93, 2.32, 7.98], [18.98, -1.91, 7.86], [1.05, -1.92, 7.95], [4.05, -6.15, 7.86], [3.98, -1.9, 7.87], [6.99, -6.11, 7.81], [6.82, 0.28, 9.93], [9.77, -3.9, 9.79], [9.73, 0.36, 10.02], [12.71, -4.0, 9.99], [12.71, 0.6, 10.06], [16.03, -4.2, 10.07], [16.0, 0.46, 10.0], [19.11, -4.17, 10.02], [19.07, 0.2, 9.93], [1.19, 0.15, 9.95], [4.07, -4.12, 9.79], [4.05, 0.2, 9.89], [6.93, -3.98, 9.69], [12.93, 2.6, 12.38], [15.92, 2.1, 12.37], [18.89, 1.52, 12.38], [7.99, 1.01, 12.34], [11.02, 0.38, 12.44], [14.02, -0.21, 12.37], [16.96, -0.79, 12.39], [19.85, -1.4, 12.36], [2.99, -0.59, 12.34], [6.04, -1.2, 12.31], [9.04, -1.78, 12.32], [11.96, -2.41, 12.44], [14.84, -3.04, 12.35], [17.81, -3.6, 12.38], [17.84, 4.26, 12.41], [3.96, -3.34, 12.36], [6.98, -3.99, 12.32], [9.99, -4.66, 12.36], [12.94, -5.3, 12.38], [4.88, -6.21, 12.29], [7.92, -6.8, 12.31], [12.65, 0.94, 13.54], [15.62, 0.37, 13.53], [18.56, -0.21, 13.53], [7.68, -0.68, 13.52], [10.66, -1.26, 13.59], [13.63, -1.86, 13.57], [16.55, -2.46, 13.53], [19.52, -3.05, 13.52], [2.67, -2.24, 13.53], [5.66, -2.86, 13.47], [8.65, -3.48, 13.45], [11.62, -4.1, 13.53], [14.59, -4.69, 13.56], [14.58, 3.17, 13.58], [17.57, 2.59, 13.57], [3.63, -5.04, 13.5], [6.61, -5.67, 13.46], [9.63, -6.3, 13.48], [9.65, 1.52, 13.52], [1.65, 0.56, 13.47], [4.67, -0.07, 13.47], [11.3, 2.07, 14.74], [14.27, 1.48, 14.73], [17.25, 0.91, 14.73], [6.3, 0.48, 14.68], [9.31, -0.13, 14.73], [12.32, -0.72, 14.76], [15.28, -1.33, 14.74], [18.24, -1.93, 14.73], [1.35, -1.1, 14.71], [4.34, -1.73, 14.68], [7.33, -2.36, 14.66], [10.29, -2.95, 14.72], [13.26, -3.55, 14.75], [16.24, -4.13, 14.77], [16.25, 3.71, 14.76], [2.32, -3.92, 14.71], [5.31, -4.54, 14.67], [8.3, -5.15, 14.68], [11.29, -5.76, 14.71], [3.32, -6.74, 14.7], [6.29, -7.35, 14.65], [10.95, 0.42, 15.99], [13.94, -0.18, 16.0], [16.91, -0.79, 15.98], [5.98, -1.21, 15.92], [8.96, -1.81, 15.94], [11.95, -2.4, 15.98], [14.93, -3.0, 16.0], [17.9, -3.6, 16.0], [18.91, 1.42, 15.96], [4.0, -3.41, 15.93], [6.98, -4.01, 15.92], [9.95, -4.61, 15.94], [12.94, -5.21, 15.98], [12.95, 2.63, 16.0], [15.92, 2.03, 15.99], [19.9, -1.4, 15.96], [5.0, -6.22, 15.93], [7.97, -6.82, 15.91], [7.96, 1.01, 15.94], [17.92, 4.23, 15.97], [3.01, -0.59, 15.94], [9.61, 1.56, 17.23], [12.58, 0.98, 17.26], [15.57, 0.34, 17.24], [4.65, -0.06, 17.16], [7.61, -0.66, 17.15], [10.61, -1.25, 17.2], [13.61, -1.86, 17.24], [16.61, -2.47, 17.27], [17.61, 2.54, 17.22], [2.68, -2.3, 17.2], [5.66, -2.87, 17.19], [8.62, -3.46, 17.19], [11.6, -4.06, 17.22], [14.6, -4.67, 17.24], [14.61, 3.16, 17.25], [18.57, -0.28, 17.21], [3.67, -5.1, 17.17], [6.66, -5.68, 17.15], [9.64, -6.28, 17.18], [19.59, -3.08, 17.23], [1.69, 0.54, 17.2], [2.45, -1.85, 1.56], [5.44, -6.09, 1.52], [5.48, -1.9, 1.53], [8.46, -6.15, 1.52], [8.49, -1.94, 1.54], [11.46, -6.18, 1.6], [11.46, -1.93, 1.58], [11.44, 2.28, 1.74], [14.42, -1.9, 1.63], [14.42, 2.35, 1.74], [17.37, -1.86, 1.62], [17.37, 2.39, 1.64], [2.44, -6.05, 1.57], [2.48, 0.23, 3.62], [5.46, -4.0, 3.59], [5.47, 0.21, 3.61], [8.46, -4.02, 3.6], [8.45, 0.2, 3.67], [11.44, -4.02, 3.67], [11.44, 0.22, 3.74], [14.41, -4.01, 3.75], [14.42, 0.23, 3.76], [17.39, -3.99, 3.76], [17.4, 0.24, 3.7], [20.38, -3.98, 3.69], [2.47, -3.98, 3.63], [5.48, -6.12, 5.74], [5.46, -1.89, 5.74], [8.45, -6.1, 5.75], [8.43, -1.87, 5.76], [11.41, -6.08, 5.84], [11.38, -1.86, 5.78], [11.41, 2.36, 5.93], [14.4, -1.87, 5.78], [14.42, 2.33, 5.93], [17.44, -1.89, 5.79], [17.43, 2.31, 5.87], [2.52, -6.12, 5.78], [2.5, -1.9, 5.79], [5.47, -4.02, 7.75], [5.46, 0.23, 7.86], [8.41, -3.95, 7.75], [8.4, 0.26, 7.92], [11.38, -3.93, 7.89], [11.4, 0.24, 8.02], [14.4, -3.88, 8.08], [14.41, 0.18, 8.09], [17.43, -3.96, 8.03], [17.44, 0.18, 7.97], [20.45, -4.03, 7.94], [2.54, -4.04, 7.85], [2.52, 0.2, 7.87], [5.34, -1.98, 10.13], [8.48, -5.99, 10.11], [8.14, -1.84, 10.12], [11.32, -6.02, 10.21], [10.95, -1.81, 10.28], [11.3, 2.5, 10.25], [15.64, -1.86, 10.18], [14.47, 2.33, 10.24], [18.0, -1.98, 10.28], [17.55, 2.27, 10.22], [2.79, -6.22, 10.19], [2.55, -1.95, 10.18], [5.69, -6.13, 10.05], [13.35, -1.67, 10.2]], "top_of_the_easiest_route_A": [[4.03, -1.59, 21.94], [6.95, -5.81, 21.9], [7.13, -1.67, 21.92], [10.02, -5.96, 21.93], [10.15, -1.69, 21.92], [10.09, 2.45, 22.09], [13.08, -1.67, 21.99], [12.99, 2.6, 22.22], [15.88, -1.57, 22.02], [15.89, 2.76, 22.1], [18.79, -1.5, 21.97], [0.96, -1.46, 21.97], [3.88, -5.7, 21.92], [9.23, -0.11, 18.36], [12.22, -0.7, 18.42], [15.25, -1.31, 18.45], [4.32, -1.76, 18.39], [7.28, -2.34, 18.38], [10.26, -2.91, 18.4], [13.26, -3.51, 18.44], [16.29, -4.15, 18.46], [17.26, 0.86, 18.39], [2.36, -3.97, 18.36], [5.34, -4.56, 18.34], [8.31, -5.13, 18.35], [11.27, -5.74, 18.42], [11.25, 2.1, 18.47], [14.26, 1.48, 18.45], [18.28, -1.94, 18.45], [3.39, -6.77, 18.4], [6.34, -7.37, 18.36], [6.27, 0.48, 18.34], [16.31, 3.66, 18.43], [1.38, -1.17, 18.41], [7.88, 1.0, 19.54], [10.84, 0.4, 19.61], [13.87, -0.18, 19.61], [3.0, -0.6, 19.55], [5.92, -1.18, 19.51], [8.88, -1.78, 19.5], [11.91, -2.39, 19.59], [14.98, -3.02, 19.61], [15.96, 1.95, 19.55], [18.94, 1.32, 19.56], [4.02, -3.47, 19.6], [6.99, -4.0, 19.59], [9.95, -4.54, 19.56], [12.9, -5.14, 19.56], [12.93, 2.61, 19.59], [16.93, -0.79, 19.58], [20.0, -1.41, 19.52], [5.09, -6.22, 19.53], [7.98, -6.8, 19.52], [18.03, -3.61, 19.62], [17.98, 4.23, 19.57], [2.46, -3.58, 21.7], [2.43, 0.59, 21.65], [5.5, -3.69, 21.69], [5.54, 0.42, 21.64], [8.54, -3.8, 21.67], [8.69, 0.41, 21.73], [11.52, -3.85, 21.67], [11.71, 0.44, 21.82], [14.39, -3.86, 21.79], [14.58, 0.6, 21.77], [17.24, -3.67, 21.85], [17.43, 0.62, 21.72], [20.23, -3.58, 21.75], [3.95, 0.23, 1.48], [6.96, -4.02, 1.48], [6.98, 0.17, 1.49], [9.96, -4.06, 1.5], [9.98, 0.16, 1.59], [12.9, -4.03, 1.58], [12.96, 0.2, 1.66], [15.85, -3.98, 1.66], [15.89, 0.25, 1.61], [18.82, -3.93, 1.61], [18.83, 0.28, 1.54], [3.91, -8.15, 1.52], [3.93, -3.96, 1.5], [6.94, -6.11, 3.63], [6.95, -1.9, 3.64], [9.92, -6.12, 3.67], [9.93, -1.9, 3.69], [9.89, 2.32, 3.76], [12.89, -1.88, 3.74], [12.89, 2.35, 3.82], [15.85, -1.86, 3.74], [15.88, 2.37, 3.8], [18.84, -1.85, 3.72], [0.95, -1.85, 3.72], [3.94, -6.08, 3.66], [3.95, -1.88, 3.65], [6.93, -4.0, 5.66], [6.93, 0.23, 5.73], [9.91, -3.98, 5.71], [9.88, 0.24, 5.79], [12.86, -3.96, 5.8], [12.85, 0.27, 5.82], [15.8, -3.95, 5.79], [15.85, 0.28, 5.84], [18.86, -3.94, 5.8], [18.81, 0.26, 5.76], [0.96, 0.24, 5.75], [3.97, -3.98, 5.65], [3.97, 0.22, 5.69], [6.88, -1.87, 7.84], [9.91, -6.07, 7.9], [9.84, -1.82, 7.9], [9.85, 2.39, 7.99], [12.81, -1.82, 7.98], [12.81, 2.38, 8.01], [15.77, -1.82, 7.96], [15.84, 2.4, 7.99], [18.77, -1.89, 7.79], [0.94, -1.88, 7.93], [3.99, -6.16, 7.88], [3.98, -1.91, 7.85], [6.98, -6.11, 7.81], [6.84, 0.28, 9.92], [9.8, -3.84, 9.81], [9.74, 0.31, 9.99], [12.79, -3.87, 9.95], [12.72, 0.32, 10.0], [15.84, -3.95, 9.97], [15.53, 0.26, 10.01], [18.67, -3.73, 9.8], [17.96, 0.71, 10.26], [1.52, -0.12, 9.96], [4.14, -4.25, 9.82], [4.11, 0.14, 9.89], [6.92, -4.0, 9.69], [12.94, 2.62, 12.32], [15.94, 2.03, 12.36], [18.96, 1.46, 12.46], [8.02, 1.01, 12.32], [11.03, 0.41, 12.42], [13.98, -0.2, 12.42], [16.92, -0.8, 12.42], [19.91, -1.41, 12.45], [3.03, -0.61, 12.37], [6.07, -1.21, 12.31], [9.08, -1.78, 12.3], [12.04, -2.37, 12.36], [14.94, -3.01, 12.39], [17.85, -3.63, 12.38], [17.89, 4.25, 12.45], [3.99, -3.33, 12.36], [7.01, -4.01, 12.32], [10.02, -4.67, 12.35], [12.96, -5.28, 12.35], [4.93, -6.24, 12.36], [7.96, -6.81, 12.3], [12.64, 0.96, 13.54], [15.6, 0.35, 13.56], [18.57, -0.26, 13.55], [7.71, -0.68, 13.5], [10.69, -1.26, 13.55], [13.65, -1.86, 13.58], [16.59, -2.47, 13.56], [19.53, -3.08, 13.56], [2.7, -2.26, 13.55], [5.69, -2.86, 13.47], [8.68, -3.48, 13.44], [11.65, -4.08, 13.49], [14.6, -4.68, 13.55], [14.6, 3.16, 13.56], [17.59, 2.54, 13.59], [3.66, -5.06, 13.51], [6.65, -5.68, 13.47], [9.66, -6.3, 13.47], [9.66, 1.54, 13.51], [1.7, 0.53, 13.53], [4.69, -0.08, 13.47], [11.31, 2.08, 14.73], [14.27, 1.49, 14.72], [17.26, 0.87, 14.75], [6.33, 0.48, 14.67], [9.32, -0.12, 14.72], [12.31, -0.72, 14.77], [15.28, -1.34, 14.76], [18.25, -1.95, 14.76], [1.38, -1.13, 14.74], [4.37, -1.74, 14.69], [7.36, -2.36, 14.66], [10.32, -2.94, 14.69], [13.27, -3.54, 14.74], [16.25, -4.15, 14.76], [16.27, 3.68, 14.77], [2.35, -3.94, 14.74], [5.33, -4.54, 14.68], [8.32, -5.15, 14.67], [11.32, -5.76, 14.7], [3.35, -6.76, 14.74], [6.33, -7.36, 14.68], [10.96, 0.43, 15.98], [13.94, -0.18, 16.0], [16.92, -0.81, 16.0], [6.0, -1.21, 15.92], [8.98, -1.8, 15.93], [11.96, -2.4, 15.98], [14.94, -3.0, 16.01], [17.92, -3.61, 16.0], [18.92, 1.4, 15.98], [4.02, -3.42, 15.94], [6.99, -4.01, 15.92], [9.97, -4.61, 15.93], [12.95, -5.21, 15.98], [12.95, 2.62, 16.0], [15.93, 2.02, 16.0], [19.92, -1.41, 15.98], [5.02, -6.23, 15.94], [7.99, -6.82, 15.92], [7.98, 1.02, 15.94], [17.93, 4.22, 15.98], [3.02, -0.6, 15.95], [9.61, 1.56, 17.22], [12.58, 0.97, 17.26], [15.58, 0.34, 17.24], [4.66, -0.06, 17.16], [7.62, -0.66, 17.15], [10.61, -1.26, 17.19], [13.61, -1.87, 17.24], [16.61, -2.47, 17.27], [17.61, 2.53, 17.23], [2.69, -2.3, 17.21], [5.66, -2.88, 17.19], [8.62, -3.46, 17.18], [11.6, -4.05, 17.21], [14.6, -4.67, 17.24], [14.61, 3.16, 17.25], [18.57, -0.28, 17.22], [3.68, -5.1, 17.18], [6.68, -5.68, 17.15], [9.64, -6.28, 17.17], [19.6, -3.09, 17.24], [1.69, 0.54, 17.2], [2.44, -1.84, 1.56], [5.42, -6.09, 1.52], [5.47, -1.9, 1.53], [8.44, -6.15, 1.52], [8.48, -1.94, 1.55], [11.44, -6.17, 1.59], [11.45, -1.93, 1.59], [11.42, 2.29, 1.72], [14.4, -1.89, 1.63], [14.4, 2.37, 1.73], [17.35, -1.84, 1.62], [17.36, 2.4, 1.63], [2.42, -6.04, 1.58], [2.45, 0.24, 3.62], [5.45, -3.99, 3.58], [5.45, 0.21, 3.6], [8.44, -4.01, 3.6], [8.43, 0.2, 3.65], [11.41, -4.01, 3.65], [11.4, 0.22, 3.72], [14.36, -3.99, 3.71], [14.39, 0.25, 3.74], [17.35, -3.95, 3.73], [17.35, 0.27, 3.69], [20.34, -3.95, 3.68], [2.43, -3.96, 3.63], [5.45, -6.12, 5.74], [5.44, -1.89, 5.74], [8.43, -6.1, 5.75], [8.41, -1.87, 5.76], [11.39, -6.08, 5.82], [11.38, -1.85, 5.83], [11.36, 2.36, 5.87], [14.33, -1.84, 5.86], [14.36, 2.38, 5.89], [17.3, -1.84, 5.82], [17.35, 2.37, 5.87], [2.46, -6.05, 5.8], [2.46, -1.88, 5.78], [5.43, -4.04, 7.75], [5.44, 0.22, 7.85], [8.4, -3.95, 7.76], [8.38, 0.26, 7.9], [11.35, -3.93, 7.88], [11.32, 0.28, 7.94], [14.32, -3.94, 7.94], [14.3, 0.3, 7.93], [17.27, -3.96, 7.86], [17.32, 0.26, 7.99], [20.36, -3.95, 7.91], [2.48, -3.97, 7.79], [2.51, 0.19, 7.81], [5.31, -2.03, 10.14], [8.5, -5.98, 10.11], [8.17, -1.84, 10.1], [11.35, -5.98, 10.23], [11.17, -1.79, 10.18], [11.33, 2.44, 10.23], [14.2, -1.82, 10.26], [14.37, 2.44, 10.2], [17.14, -1.79, 10.2], [17.25, 2.91, 10.28], [1.74, -5.02, 9.92], [2.49, -2.29, 10.13], [5.7, -6.23, 10.07], [3.01, -6.86, 10.51]]}, "run_times": ["search for forms and paths on the learned potential PET-MAD, 2 runs (304 atoms): 3,021 to 18,208 s each on 16 vCPUs (AMD EPYC).", "r²SCAN relaxations of forms, paths and saddles in the DFT code, 53 runs (304 atoms): 212 to 16,343 s each on 16 vCPUs (AMD EPYC, Intel Xeon, Intel Xeon 6975P-C, Intel Xeon Platinum 8488C).", "search for forms and paths on the learned potential PET-MAD, 13 runs (129 to 304 atoms): 3 to 10,303 s each on 8 vCPUs (AMD EPYC, Intel Xeon).", "r²SCAN single point, with a search for lower electronic states, in the DFT code, 17 runs (304 atoms): 87 to 104 s each on one H100.", "PBEsol stresses of the perfect crystal, for its lattice, in the DFT code (2 atoms): 5 s on 16 vCPUs (AMD EPYC).", "PBEsol single point, with a search for lower electronic states, in the DFT code, 4 runs (304 atoms): 44 to 48 s each on one H100.", "RPBE stresses of the perfect crystal, for its lattice, in the DFT code (2 atoms): 5 s on 16 vCPUs (AMD EPYC).", "RPBE single point, with a search for lower electronic states, in the DFT code, 5 runs (129 to 304 atoms): 21 to 46 s each on one H100.", "r²SCAN single point, with a search for lower electronic states, in the DFT code, 3 runs (129 to 303 atoms): 36 to 91 s each on one H200.", "PBEsol single point, with a search for lower electronic states, in the DFT code, 4 runs (128 to 303 atoms): 19 to 64 s each on one H200.", "RPBE single point, with a search for lower electronic states, in the DFT code, 3 runs (128 to 303 atoms): 21 to 47 s each on one H200.", "r²SCAN relaxations of forms, paths and saddles in the DFT code, 3 runs (129 atoms): 369 to 1,382 s each on 8 vCPUs (AMD EPYC).", "r²SCAN single point, with a search for lower electronic states, in the DFT code (128 atoms): 307 s on 16 vCPUs (AMD EPYC)."]}